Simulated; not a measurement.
{"subject": "a clean grain boundary", "material": "C (diamond)", "boundary": "Σ59 (553)[1-10] symmetric tilt boundary", "method": "Plane-wave PAW DFT in our DFT code, at 0 K, without vibrations or spin–orbit coupling. The cell is a periodic bicrystal of 92 atoms, with two equivalent boundaries about 11 Å apart. r²SCAN relaxed its atoms (to 0.01 eV/Å, from a shaken start in place of the program's test for saddles) and its third vector, with the other two held at r²SCAN's bulk lattice. The boundary's energy is the bicrystal's excess over the perfect crystal, on the same k-points in the plane. The work of separation is the energy to part one boundary into two faces in the same repeat, so it has no plastic work and no larger reconstruction. The faces are as the cut leaves them, and may keep part of the boundary. r²SCAN relaxed the faces on a coarser mesh, and their energy is on the bicrystal's. The values in HSE06 and PBEsol are single points on r²SCAN's structures, scaled evenly to each method's own bulk volume. The bicrystal's mesh has 16 k-points (11 in HSE06), a Gaussian smearing of 0.01 eV is extrapolated to none, and the smooth cutoff's middle is 450 eV in r²SCAN, 390 eV in HSE06 and 450 eV in PBEsol. The search for lower electronic states was on for these energies.", "search": "Potentials only proposed the structures. 619 trials, many with annealing, varied the grains' slide and the boundary's number of atoms, in repeats of up to 2 coincidence cells. Most ran on Tersoff's and Kumagai's potentials for silicon, scaled to this lattice, and the learned potential PET-MAD ranked the best. The first two searches, which were independent, ended on the same energy. r²SCAN relaxed 2 candidates, and this is the lowest that ended soundly, or the simplest within 0.003 J/m² plus 0.7% of it. The cut is the weakest that the potential found among 90 flat and wavy ones, with the two weakest compared in r²SCAN.", "lab_check": "Our energies of semiconductors' boundaries have no lab check, as we found no usable measurement in Si or Ge.", "our_tests": "These are of samples from all our crystals. Of 62 boundaries searched again, about three times as long and from other seeds, 4 fell by 3 to 5% in energy and no other by over 1%. In 30, grains 1.7 times as thick changed the energy by 1.3% on average (at most 6.5%), and the excess volume by 0.03 Å (10% of its mean). Relaxing 13 again, with no symmetry and the program's own tolerances and test for saddles, left 12 within 0.5%, while one grain of the other transformed. On six, VASP's r²SCAN was within 3% of our DFT code's in the work of separation, and in the energy within 4%, or 0.003 J/m² for a twin of 0.02.", "doubts": ["Its work of separation is an upper bound, as a larger repeat or a further search may find a weaker cut.", "Some of these results are doubtful; see the notes after them."], "geometry": {"relation": "The upper grain is the lower one turned by 180° about the boundary's normal.", "disorientation_deg": 46.0, "lower_grain's_directions": {"x": "[1-10]", "y": "[3 3 -10]"}, "r²SCAN_lattice_constants_A": [3.56, 3.56, 3.56], "in_series": ["symmetric tilt about [1-10], at 134.0° (the tilt angle, which is 0° on (001))"]}, "boundary_energy_J_m2": {"r²SCAN": 2.273, "HSE06": 2.296, "PBEsol": 2.18}, "r²SCAN_plain_faces": {"about": "r²SCAN relaxed the perfect crystal's slab, 14 Å thick or more and in its smallest repeat, at the flat cut on this plane that the potential found weakest. Where the grains' planes differ, it's the mean of their two slabs. The work to those faces is the work of that cleaving less the boundary's energy.", "work_of_cleaving_the_perfect_crystal_J_m2": 7.99, "work_of_separation_to_those_faces_J_m2": 5.72}, "r²SCAN_form": {"about": "A bond joins atoms within 1.93 Å. An atom is disturbed if its nearest shells, of twelve or more atoms, lie, as a root mean square, over a tenth of the shortest bond from their places in either grain. A hole's radius is the distance from its middle to the nearest nucleus. Counts are for one boundary.", "excess_volume_A3_per_A2": 0.16, "repeat_in_coincidence_cells": 1, "repeat's_area_A2": 24.3, "the_boundary's_plane_is": "no mirror or glide plane", "disturbed_atoms_per_nm2": 98.6, "net_bonds_missing_per_nm2": 0.0, "bonds_cut_in_separation_per_nm2": 20.5, "shortest_distances_A": {"bicrystal": {"C–C": 1.47}, "bulk": {"C–C": 1.54}}, "roomiest_hole's_radius_A": {"bicrystal": 1.78, "bulk": 1.54}}, "r²SCAN_sites": {"about": "The 12 most disturbed of the boundary's unlike sites, and then the bulk's.", "columns": ["element", "height_over_the_boundary_A", "in_each_repeat", "bonds", "shortest_bond_A", "mean_bond_A", "voronoi_volume_A3", "bader_charge_e"], "rows": [["C", -0.88, 1, 4, 1.53, 1.57, 6.2, -0.01], ["C", 0.1, 1, 4, 1.47, 1.53, 5.6, 0.01], ["C", -0.84, 1, 4, 1.47, 1.51, 5.5, 0.02], ["C", -0.02, 1, 4, 1.51, 1.56, 6.0, 0.0], ["C", -0.96, 1, 4, 1.56, 1.57, 6.0, -0.01], ["C", 0.63, 1, 4, 1.51, 1.54, 5.8, -0.01], ["C", -0.12, 1, 4, 1.51, 1.54, 5.7, -0.01], ["C", 1.17, 1, 4, 1.51, 1.51, 5.5, 0.0], ["C", 1.6, 1, 4, 1.54, 1.54, 5.8, -0.02], ["C", -1.28, 1, 4, 1.56, 1.58, 6.2, -0.01], ["C", 0.18, 1, 4, 1.53, 1.58, 6.2, 0.01], ["C", -2.48, 1, 4, 1.54, 1.57, 6.2, -0.04], ["C", "bulk", null, 4, 1.54, 1.54, 5.6, 0.0]]}, "band_edges_eV": {"about": "The bicrystal's levels are of its sampled k-points alone, which can miss their extremes by tenths of an eV, and a level within about 0.05 eV of an edge can't be told from it. The grains' edges are the perfect crystal's, aligned by the potentials at the atoms in their middles, and where the grains differ, the edge nearer to midgap is taken, and their offset alone narrows the cell's gap. A level beyond its edge, or a gap wider than the crystal's, comes from that sampling or the thin grains, and means only that no level was found in the gap there.", "r²SCAN": {"gap": 4.44, "the_perfect_crystal's_gap": 4.36, "highest_filled_level_over_the_valence_edge": -0.24, "lowest_empty_level_over_the_conduction_edge": -0.17}, "HSE06": {"gap": 5.41, "the_perfect_crystal's_gap": 5.36, "highest_filled_level_over_the_valence_edge": -0.25, "lowest_empty_level_over_the_conduction_edge": -0.2}, "PBEsol": {"gap": 4.1, "the_perfect_crystal's_gap": 4.04, "highest_filled_level_over_the_valence_edge": -0.23, "lowest_empty_level_over_the_conduction_edge": -0.17}}, "r²SCAN_other_forms": [{"repeat_in_coincidence_cells": 1, "boundary_energy_J_m2": 2.313, "excess_volume_A3_per_A2": 0.09}], "r²SCAN_structure": {"about": "The relaxed bicrystal, in Cartesian Å. One boundary lies at z = 10.82, and the other at about 0.", "cell": [[2.517, 0.0, 0.0], [1.259, 9.668, 0.0], [0.0, 0.0, 21.648]], "atoms": ["C 3.15 8.18 0.10", "C 0.63 1.64 0.18", "C 0.63 4.44 0.63", "C 1.89 3.64 0.99", "C 1.89 6.52 1.17", "C 3.15 5.71 1.44", "C 3.15 8.51 1.60", "C 0.63 1.10 1.80", "C 1.89 7.75 2.05", "C 1.89 0.27 2.17", "C 1.89 3.23 2.44", "C 0.63 2.40 2.73", "C 3.15 5.34 2.96", "C 1.89 4.53 3.29", "C 1.89 7.44 3.48", "C 3.15 9.61 3.77", "C 3.15 6.63 3.82", "C 1.89 8.78 4.17", "C 0.63 2.06 4.24", "C 1.89 1.25 4.58", "C 1.89 4.20 4.80", "C 0.63 3.38 5.11", "C 3.15 6.30 5.32", "C 1.89 5.49 5.67", "C 1.89 8.45 5.69", "C 1.89 0.92 6.07", "C 3.15 7.64 6.09", "C 0.63 0.10 6.41", "C 0.63 3.04 6.61", "C 1.89 2.22 6.91", "C 1.89 5.16 7.19", "C 0.63 4.33 7.52", "C 3.15 7.33 7.67", "C 1.89 9.45 7.86", "C 1.89 6.51 8.03", "C 3.15 8.71 8.34", "C 1.89 1.85 8.39", "C 0.63 1.03 8.65", "C 0.63 3.93 9.05", "C 1.89 3.08 9.33", "C 1.89 6.12 9.54", "C 3.15 5.27 9.87", "C 3.15 9.13 9.94", "C 0.63 0.35 9.99", "C 1.89 2.38 10.70", "C 1.89 7.16 10.81", "C 0.63 1.49 10.92", "C 3.15 8.03 11.01", "C 3.15 5.23 11.45", "C 1.89 6.03 11.81", "C 1.89 3.15 12.00", "C 0.63 3.96 12.26", "C 0.63 1.16 12.42", "C 3.15 8.57 12.63", "C 1.89 1.92 12.87", "C 1.89 9.40 13.00", "C 1.89 6.44 13.26", "C 3.15 7.27 13.55", "C 0.63 4.33 13.78", "C 1.89 5.14 14.12", "C 1.89 2.23 14.31", "C 0.63 0.06 14.60", "C 0.63 3.04 14.65", "C 1.89 0.88 15.00", "C 3.15 7.60 15.07", "C 1.89 8.42 15.40", "C 1.89 5.47 15.62", "C 3.15 6.29 15.93", "C 0.63 3.36 16.15", "C 1.89 4.18 16.49", "C 1.89 1.21 16.51", "C 1.89 8.75 16.90", "C 0.63 2.03 16.92", "C 3.15 9.57 17.23", "C 3.15 6.62 17.43", "C 1.89 7.44 17.74", "C 1.89 4.50 18.02", "C 3.15 5.34 18.34", "C 0.63 2.34 18.49", "C 1.89 0.22 18.68", "C 1.89 3.16 18.85", "C 0.63 0.96 19.16", "C 1.89 7.81 19.21", "C 3.15 8.64 19.47", "C 3.15 5.73 19.88", "C 1.89 6.59 20.15", "C 1.89 3.54 20.37", "C 0.63 4.40 20.69", "C 0.63 0.54 20.77", "C 3.15 9.32 20.81", "C 1.89 7.29 21.53", "C 1.89 2.51 21.63"]}, "notes_on_the_results": {"doubts": ["With all its atoms free, the cleaved cell's thin grains or its second boundary changed, and r²SCAN's work of separation was 6.28 J/m². So the half of it around that boundary was held, which can leave the work a few per cent high.", "On the final mesh the cleaved cell has a force of 3.5 eV/Å left, counting its held atoms.", "In r²SCAN, HSE06 and PBEsol the cleaved cell is spin-polarised."]}, "run_times": ["search for the boundary's low forms, on Tersoff's potential for silicon (in LAMMPS) and the learned potential PET-MAD: 486 s on 16 vCPUs (AMD EPYC).", "search for the boundary's low forms, on Kumagai's potential for silicon (in LAMMPS) and the learned potential PET-MAD: 471 s on 16 vCPUs (AMD EPYC).", "r²SCAN relaxation of the bulk, in our DFT code (2 atoms): 4 s on 16 vCPUs (AMD EPYC).", "r²SCAN relaxation of one form of the boundary, with single points of it and of the perfect crystal, in our DFT code, 2 runs (88 to 92 atoms): 30 to 45 s each on 16 vCPUs (AMD EPYC 9755, Intel Xeon).", "r²SCAN single points of the bicrystal and the perfect crystal, in our DFT code (92 atoms): 34 s on 16 vCPUs (AMD EPYC).", "search for the weakest cut, on the learned potential PET-MAD, 2 runs (92 atoms): 97 to 114 s each on 16 vCPUs (AMD EPYC, Intel Xeon).", "r²SCAN relaxation and single point of the cleaved cell, in our DFT code (92 atoms): 2,227 s on 16 vCPUs (Intel Xeon).", "r²SCAN relaxation and single point of the cleaved cell, in our DFT code, 3 runs (62 to 92 atoms): 26 to 47 s each on one H100.", "HSE06 relaxation of the bulk, in our DFT code (2 atoms): 16 s on 16 vCPUs (AMD EPYC).", "HSE06 single points of the bicrystal and the perfect crystal, in our DFT code (92 atoms): 23 s on one H100.", "HSE06 single point of the cleaved cell, in our DFT code (92 atoms): 50 s on one H100.", "PBEsol relaxation of the bulk, in our DFT code (2 atoms): 5 s on 16 vCPUs (AMD EPYC).", "PBEsol single points of the bicrystal and the perfect crystal, in our DFT code (92 atoms): 12 s on one H100.", "PBEsol single point of the cleaved cell, in our DFT code (92 atoms): 18 s on one H100.", "r²SCAN single points of the bicrystal and the perfect crystal, in our DFT code (88 atoms): 12 s on one H100.", "search for the perfect crystal's weakest flat cut, on the learned potential PET-MAD (62 atoms): 51 s on 8 vCPUs (AMD EPYC)."]}